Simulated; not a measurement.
{"material": "R-3 CaSnO₃(0001) on P4₂/mnm TiO₂(101)", "family": "junctions of semiconductors and insulators", "design": {"substrate": "TiO2", "film": "CaSnO3 R-3", "fit": 1}, "method": "One abrupt interface between two stoichiometric slabs in vacuum, at 0 K, with the film strained to the substrate. Indices are on the axes of each space group's standard setting. Each crystal was relaxed beforehand in r²SCAN+rVV10 in VASP. The learned potential PET-MAD ranked its faces and endings, and with D3 chose the arrangement, and but for magnetic metals and some other magnets set the film's thinning and inner displacements and each slab's far face, which DFT holds as they are. r²SCAN+rVV10 in our DFT code (PAW, 480 eV, dipole correction) relaxed up to 6 Å on each side of the interface, and the same atoms of each slab alone, for up to three pairs of endings. The values are those of the pair with the highest work of separation less the cost of its two cuts, which is the potential's less what the bare slabs gain in DFT. Band edges are those of the unstrained bulk crystals in HSE06, plus any spin–orbit shift from r²SCAN in VASP, lined up by the atoms' potentials in each slab's middle, and followed to the interface along any field there.", "check_against_measurements": {"summary": "The valence offsets were compared with published measurements on 103 pairs, whatever face was measured, and the conduction offsets on 40, many of them derived from measured gaps. They were 0.91 and 0.93 eV off (root mean square). Half of the valence offsets were within 0.38 eV, but 19 missed by over 1 eV, and the worst by 3.9 eV. Sorted afterwards, those with a face that is said to be made neutral by a partly filled plane, or with a warning of a field, did no better than predicting no change, and those with a gap of over 6 eV were about 1.2 eV off. The work and the dipole are unchecked. About a fifth of the library was added after this comparison: most of its magnets, ordered alloys and semimetals, every crystal of over 24 atoms, and those with Pr, Nd or a noble gas.", "properties": {"valence offset": {"bar": "missed, with a mean error in a change of 0.92 eV, against a bar of 0.35 and 1.76 for predicting no change", "least_change_taken_as_resolved": "0.95 eV"}, "conduction offset": {"bar": "missed, with a mean error in a change of 0.70 eV, against a bar of 0.35 and 1.42 for predicting no change", "least_change_taken_as_resolved": "0.95 eV"}}}, "known_limit": "Our DFT code often warns that a k-mesh, which is shifted off Γ, lacks the crystal's symmetry. For 107 bulk crystals with that warning, the HSE06 gaps were within 0.1 eV of VASP's. Its effect on the slabs is untested.", "warnings": ["Nothing tests how far the two crystals would react in time, or whether this interface could be grown. Other faces, endings or oxygen contents can give very different values."], "substrate": {"formula": "TiO2", "space_group": "P4_2/mnm", "lattice_lengths_A": [4.587, 4.587, 2.957], "face": "(101)", "cells_in_the_ending": 1, "outer_planes_before_relaxing": "O₂, Ti₂ at 0.8 Å, O₂ at 1.5 Å, O₂ at 2.5 Å", "on_the_relaxed_bare_face": "each element's outermost atom lies at a depth of 0.0 Å for O and 0.8 Å for Ti", "hse06_gap_eV": 3.37, "r2scan_rvv10_gap_without_spin_orbit_coupling_eV": 2.21, "spin_orbit_coupling_included": false, "bare_ionisation_energy_eV": 7.54, "bare_electron_affinity_eV": 4.16}, "film": {"formula": "CaSnO3", "space_group": "R-3", "lattice_lengths_A": [5.504, 5.504, 15.254], "face": "(0001)", "cells_in_the_ending": 1, "outer_planes_before_relaxing": "Ca, O₃ at 0.9 Å, Sn at 1.9 Å, Sn at 2.3 Å", "on_the_relaxed_bare_face": "each element's outermost atom lies at a depth of 0.0 Å for Ca, 0.7 Å for O and 1.8 Å for Sn", "note": "The lattice lengths are the unstrained crystal's, and the bare levels the strained film's.", "hse06_gap_eV": 4.8, "r2scan_rvv10_gap_without_spin_orbit_coupling_eV": 3.74, "spin_orbit_coupling_included": true, "bare_ionisation_energy_eV": 4.77, "bare_electron_affinity_eV": -0.04}, "fit": "2 cells of CaSnO₃(0001) on 2 of TiO₂(101), with [1-210] along [10-1], in 50.1 Å² and 176 atoms; the film is strained by −0.8% and −3.8% in the plane and +2.1% along its normal", "values": {"valence_offset_eV": 1.72, "conduction_offset_eV": 3.15, "work_of_separation_J_per_m2": 0.68, "shortest_distance_across_A": 2.46, "interface_dipole_eV": -1.05, "alignment": "staggered (type II), with the lower conduction edge in TiO₂ and the higher valence edge in CaSnO₃"}, "standard_errors": {}, "definitions": {"valence_offset_eV": "The film's valence edge less the substrate's.", "conduction_offset_eV": "The film's conduction edge less the substrate's.", "work_of_separation_J_per_m2": "The energy to part the interface into two relaxed slabs, with the film still strained.", "shortest_distance_across_A": "The shortest distance between an atom of the substrate and one of the film.", "interface_dipole_eV": "How far joining raises the film's levels against the substrate's, from where a common vacuum level puts them."}, "search": ["the learned potential PET-MAD, with D3's dispersion, relaxed 32 placings, and has a work of separation of 0.92 J/m² for this one", "TiO₂ ends, before relaxing and in one cell of its face, in O₂, Ti₂ at 0.8 Å, O₂ at 1.5 Å, O₂ at 2.5 Å", "CaSnO₃ ends, before relaxing and in one cell of its face, in Ca, O₃ at 0.9 Å, Sn at 1.9 Å, Sn at 2.3 Å"], "other_endings": [], "bonding": "shortest distance across 2.46 Å (Ca–O, the film's atom first); contacts within 1.17 times their covalent radii and 0.7 Å of both atoms' shortest: Ca–O 8.0 per nm² at 2.46–2.56 Å", "structure": {"cell_A": [[0.0, 5.458, 0.0], [-9.175, 0.0, 0.0], [0.0, 0.0, 53.76]], "symbols": "O O Ti Ti O O O O Ti Ti O O O O Ti Ti O O O O Ti Ti O O O O Ti Ti O O O O Ti Ti O O O O Ti Ti O O O O Ti Ti O O O O Ti Ti O O O O Ti Ti O O O O Ti Ti O O O O Ti Ti O O O O Ti Ti O O O O Ti Ti O O O O Ti Ti O O O O Ti Ti O O Ca O O O Sn Sn O O O Ca Ca O O O Sn Sn O O O Ca Ca O O O Sn Sn O O O Ca Ca O O O Sn Sn O O O Ca Ca O O O Sn Sn O O O Ca Ca O O O Sn Sn O O O Ca Ca O O O Sn Sn O O O Ca Ca O O O Sn Sn O O O Ca", "substrate_atoms": 96, "positions_from_the_learned_potential_A": [[-3.26, 4.52, 6.71], [-3.63, 1.8, 6.71], [-4.36, 0.34, 7.52], [-2.52, 3.07, 7.52], [-1.39, 1.43, 8.16], [-0.9, 4.16, 8.16], [-3.22, 2.94, 9.19], [-3.66, 0.21, 9.19], [-4.69, 4.09, 9.87], [-2.19, 1.36, 9.87], [-1.38, 5.3, 10.66], [-0.91, 2.57, 10.66], [-3.18, 1.35, 11.63], [-3.7, 4.08, 11.63], [-4.59, 2.55, 12.4], [-2.29, 5.28, 12.4], [-1.4, 3.73, 13.15], [-0.9, 1.0, 13.15], [-3.19, 5.24, 14.12], [-3.69, 2.51, 14.12], [-4.59, 0.95, 14.88], [-2.29, 3.68, 14.88], [-1.4, 2.12, 15.64], [-0.9, 4.85, 15.64], [-3.19, 3.63, 16.61], [-3.69, 0.91, 16.61], [-4.59, 4.81, 17.37], [-2.29, 2.08, 17.37], [-1.4, 0.52, 18.12], [-0.9, 3.25, 18.12], [-3.19, 2.03, 19.1], [-3.69, 4.76, 19.1], [-4.59, 3.2, 19.85], [-2.29, 0.48, 19.85], [-1.41, 4.4, 20.64], [-0.89, 1.67, 20.66], [-3.21, 0.45, 21.62], [-3.67, 3.18, 21.62], [-4.46, 1.66, 22.41], [-2.42, 4.39, 22.41], [-1.37, 2.8, 23.11], [-0.91, 0.07, 23.05], [-3.21, 4.32, 24.13], [-3.67, 1.6, 24.13], [-4.84, 5.38, 24.78], [-2.04, 2.65, 24.79], [-1.29, 1.2, 25.56], [-0.97, 4.0, 25.56], [-7.84, 4.52, 6.71], [-8.21, 1.8, 6.71], [-8.95, 0.34, 7.52], [-7.11, 3.07, 7.52], [-5.98, 1.43, 8.16], [-5.49, 4.16, 8.16], [-7.81, 2.94, 9.19], [-8.25, 0.21, 9.19], [-0.11, 4.09, 9.87], [-6.77, 1.36, 9.87], [-5.97, 5.3, 10.66], [-5.5, 2.57, 10.66], [-7.77, 1.35, 11.63], [-8.28, 4.08, 11.63], [0.0, 2.55, 12.4], [-6.88, 5.28, 12.4], [-5.98, 3.73, 13.15], [-5.49, 1.0, 13.15], [-7.78, 5.24, 14.12], [-8.28, 2.51, 14.12], [0.0, 0.95, 14.88], [-6.88, 3.68, 14.88], [-5.98, 2.12, 15.64], [-5.49, 4.85, 15.64], [-7.78, 3.63, 16.61], [-8.28, 0.91, 16.61], [0.0, 4.81, 17.37], [-6.88, 2.08, 17.37], [-5.98, 0.52, 18.12], [-5.49, 3.25, 18.12], [-7.78, 2.03, 19.1], [-8.28, 4.76, 19.1], [0.0, 3.2, 19.85], [-6.88, 0.48, 19.85], [-5.99, 4.4, 20.66], [-5.47, 1.67, 20.64], [-7.79, 0.46, 21.6], [-8.27, 3.18, 21.6], [-9.11, 1.68, 22.33], [-6.95, 4.41, 22.33], [-5.97, 2.8, 23.05], [-5.51, 0.07, 23.11], [-7.79, 4.3, 24.09], [-8.27, 1.57, 24.09], [-0.15, 5.39, 24.67], [-6.73, 2.65, 24.67], [-5.91, 1.27, 25.55], [-5.59, 3.93, 25.56], [-5.78, 2.61, 47.05], [-4.08, 1.51, 46.3], [-5.73, 4.62, 46.29], [-2.92, 4.31, 46.3], [-2.73, 2.58, 45.23], [-4.23, 5.31, 45.04], [-2.88, 0.95, 43.94], [-1.25, 3.25, 43.93], [-4.03, 3.56, 43.94], [-5.79, 2.56, 42.95], [-2.69, 2.57, 42.11], [-5.61, 4.16, 41.12], [-2.62, 4.61, 41.11], [-4.47, 1.59, 41.11], [-4.25, 5.29, 40.11], [-5.75, 2.55, 39.75], [-4.39, 3.68, 38.75], [-2.79, 0.5, 38.75], [-5.53, 0.79, 38.75], [-2.72, 2.54, 37.76], [-4.22, 5.3, 36.91], [-2.55, 4.16, 35.92], [-4.15, 1.88, 35.92], [-1.41, 1.59, 35.92], [-1.19, 5.29, 34.92], [-2.69, 2.55, 34.56], [-1.33, 3.68, 33.55], [-4.32, 3.23, 33.56], [-2.48, 0.79, 33.56], [-4.22, 5.27, 32.53], [-5.86, 2.55, 31.68], [-4.08, 1.58, 30.74], [-5.64, 4.59, 30.75], [-2.87, 4.44, 30.72], [-2.67, 2.67, 29.65], [-4.25, 5.41, 29.45], [-3.11, 1.17, 28.27], [-1.11, 3.24, 28.46], [-3.76, 3.84, 28.27], [-1.5, 5.22, 27.62], [-1.19, 5.34, 47.05], [-8.67, 4.24, 46.3], [-1.15, 1.89, 46.29], [-7.51, 1.58, 46.3], [-7.32, 5.31, 45.23], [-8.82, 2.58, 45.04], [-7.47, 3.68, 43.94], [-5.83, 0.53, 43.93], [-8.61, 0.83, 43.94], [-1.2, 5.29, 42.95], [-7.28, 5.3, 42.11], [-1.02, 1.43, 41.12], [-7.21, 1.88, 41.11], [-9.05, 4.32, 41.11], [-8.84, 2.56, 40.11], [-1.16, 5.28, 39.75], [-8.98, 0.95, 38.75], [-7.38, 3.23, 38.75], [-0.95, 3.52, 38.75], [-7.31, 5.27, 37.76], [-8.81, 2.57, 36.91], [-7.14, 1.43, 35.92], [-8.74, 4.61, 35.92], [-6.0, 4.32, 35.92], [-5.78, 2.56, 34.92], [-7.28, 5.28, 34.56], [-5.92, 0.95, 33.55], [-8.91, 0.5, 33.56], [-7.06, 3.52, 33.56], [-8.86, 2.52, 32.54], [-1.04, 5.28, 31.66], [-8.55, 4.01, 30.8], [-1.15, 1.87, 30.77], [-7.6, 1.38, 30.81], [-7.32, 5.14, 29.61], [-8.75, 2.39, 29.41], [-7.26, 3.39, 28.47], [-5.89, 0.54, 28.45], [-8.79, 0.58, 28.47], [-5.41, 2.51, 27.61]], "relaxed_positions_A": [[-3.26, 4.52, 6.71], [-3.63, 1.8, 6.71], [-4.36, 0.34, 7.52], [-2.52, 3.07, 7.52], [-1.39, 1.43, 8.16], [-0.9, 4.16, 8.16], [-3.22, 2.94, 9.19], [-3.66, 0.21, 9.19], [-4.69, 4.09, 9.87], [-2.19, 1.36, 9.87], [-1.38, 5.3, 10.66], [-0.91, 2.57, 10.66], [-3.18, 1.35, 11.63], [-3.7, 4.08, 11.63], [-4.59, 2.55, 12.4], [-2.29, 5.28, 12.4], [-1.4, 3.73, 13.15], [-0.9, 1.0, 13.15], [-3.19, 5.24, 14.12], [-3.69, 2.51, 14.12], [-4.59, 0.95, 14.88], [-2.29, 3.68, 14.88], [-1.4, 2.12, 15.64], [-0.9, 4.85, 15.64], [-3.19, 3.63, 16.61], [-3.69, 0.91, 16.61], [-4.59, 4.81, 17.37], [-2.29, 2.08, 17.37], [-1.4, 0.52, 18.12], [-0.9, 3.25, 18.12], [-3.19, 2.03, 19.1], [-3.69, 4.76, 19.1], [-4.59, 3.2, 19.85], [-2.29, 0.48, 19.85], [-1.4, 4.4, 20.61], [-0.9, 1.67, 20.63], [-3.2, 0.45, 21.6], [-3.68, 3.18, 21.6], [-4.48, 1.65, 22.41], [-2.4, 4.38, 22.42], [-1.39, 2.79, 23.12], [-0.89, 0.05, 23.05], [-3.21, 4.37, 24.1], [-3.67, 1.64, 24.1], [-4.8, 5.37, 24.82], [-2.08, 2.64, 24.83], [-1.27, 1.22, 25.53], [-0.98, 4.02, 25.51], [-7.84, 4.52, 6.71], [-8.21, 1.8, 6.71], [-8.95, 0.34, 7.52], [-7.11, 3.07, 7.52], [-5.98, 1.43, 8.16], [-5.49, 4.16, 8.16], [-7.81, 2.94, 9.19], [-8.25, 0.21, 9.19], [-0.11, 4.09, 9.87], [-6.77, 1.36, 9.87], [-5.97, 5.3, 10.66], [-5.5, 2.57, 10.66], [-7.77, 1.35, 11.63], [-8.28, 4.08, 11.63], [0.0, 2.55, 12.4], [-6.88, 5.28, 12.4], [-5.98, 3.73, 13.15], [-5.49, 1.0, 13.15], [-7.78, 5.24, 14.12], [-8.28, 2.51, 14.12], [0.0, 0.95, 14.88], [-6.88, 3.68, 14.88], [-5.98, 2.12, 15.64], [-5.49, 4.85, 15.64], [-7.78, 3.63, 16.61], [-8.28, 0.91, 16.61], [0.0, 4.81, 17.37], [-6.88, 2.08, 17.37], [-5.98, 0.52, 18.12], [-5.49, 3.25, 18.12], [-7.78, 2.03, 19.1], [-8.28, 4.76, 19.1], [0.0, 3.2, 19.85], [-6.88, 0.48, 19.85], [-5.98, 4.4, 20.63], [-5.47, 1.67, 20.61], [-7.78, 0.46, 21.58], [-8.27, 3.19, 21.59], [-9.13, 1.68, 22.34], [-6.93, 4.41, 22.34], [-5.98, 2.79, 23.04], [-5.5, 0.06, 23.11], [-7.78, 4.33, 24.06], [-8.27, 1.6, 24.07], [-0.11, 5.38, 24.7], [-6.76, 2.65, 24.69], [-5.89, 1.3, 25.51], [-5.6, 3.95, 25.53], [-5.79, 2.58, 46.91], [-4.09, 1.48, 46.16], [-5.74, 4.59, 46.15], [-2.93, 4.28, 46.15], [-2.74, 2.55, 45.09], [-4.24, 5.27, 44.89], [-2.89, 0.91, 43.8], [-1.26, 3.22, 43.79], [-4.04, 3.53, 43.8], [-5.8, 2.52, 42.8], [-2.7, 2.54, 41.96], [-5.62, 4.12, 40.98], [-2.63, 4.58, 40.97], [-4.48, 1.56, 40.97], [-4.26, 5.25, 39.97], [-5.76, 2.52, 39.61], [-4.4, 3.65, 38.6], [-2.8, 0.47, 38.61], [-5.54, 0.75, 38.61], [-2.73, 2.51, 37.62], [-4.23, 5.26, 36.77], [-2.56, 4.12, 35.78], [-4.16, 1.85, 35.78], [-1.42, 1.56, 35.78], [-1.2, 5.25, 34.78], [-2.7, 2.52, 34.42], [-1.34, 3.65, 33.41], [-4.33, 3.2, 33.42], [-2.49, 0.75, 33.42], [-4.24, 5.23, 32.43], [-5.87, 2.52, 31.58], [-4.12, 1.6, 30.52], [-5.64, 4.53, 30.57], [-2.85, 4.44, 30.51], [-2.67, 2.65, 29.49], [-4.26, 5.39, 29.3], [-3.19, 1.19, 28.07], [-1.11, 3.15, 28.27], [-3.7, 3.87, 28.07], [-1.53, 5.2, 27.6], [-1.2, 5.31, 46.91], [-8.68, 4.2, 46.16], [-1.16, 1.86, 46.15], [-7.52, 1.55, 46.15], [-7.33, 5.28, 45.09], [-8.83, 2.55, 44.89], [-7.48, 3.64, 43.8], [-5.84, 0.49, 43.79], [-8.62, 0.8, 43.8], [-1.21, 5.25, 42.8], [-7.29, 5.26, 41.96], [-1.03, 1.4, 40.98], [-7.22, 1.85, 40.97], [-9.06, 4.29, 40.97], [-8.85, 2.52, 39.97], [-1.17, 5.25, 39.61], [-8.99, 0.92, 38.6], [-7.39, 3.2, 38.61], [-0.96, 3.48, 38.61], [-7.32, 5.24, 37.62], [-8.82, 2.54, 36.77], [-7.15, 1.4, 35.78], [-8.74, 4.58, 35.78], [-6.01, 4.29, 35.78], [-5.79, 2.52, 34.78], [-7.29, 5.25, 34.42], [-5.93, 0.92, 33.41], [-8.92, 0.47, 33.42], [-7.07, 3.48, 33.42], [-8.87, 2.49, 32.44], [-1.04, 5.25, 31.57], [-8.57, 3.97, 30.62], [-1.17, 1.81, 30.58], [-7.59, 1.33, 30.63], [-7.33, 5.09, 29.45], [-8.76, 2.35, 29.27], [-7.3, 3.36, 28.28], [-5.9, 0.45, 28.27], [-8.76, 0.56, 28.28], [-5.38, 2.48, 27.6]], "largest_force_eV_per_A": 0.06}, "run_times": ["structure search with the learned potential PET-MAD and D3 (176 atoms): 395 s on 16 vCPUs (AMD EPYC).", "r²SCAN+rVV10 potentials and edges of a bulk crystal in our DFT code, 2 runs (6 to 10 atoms): 4 to 6 s each on 16 vCPUs (AMD EPYC).", "HSE06 band edges of a bulk crystal in our DFT code, 2 runs (6 to 10 atoms): 6 to 25 s each on 16 vCPUs (AMD EPYC, Intel Xeon).", "r²SCAN+rVV10 relaxation of a slab in our DFT code, 3 runs (80 to 176 atoms): 54 to 655 s each on 16 vCPUs (AMD EPYC).", "r²SCAN+rVV10 single point of a slab in our DFT code, 3 runs (80 to 176 atoms): 26 to 146 s each on 16 vCPUs (AMD EPYC)."]}